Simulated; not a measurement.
{"series": "Selective deposition: each precursor on a layer of EtI [iodoethane] on amorphous Al₂O₃ with 7.2 OH per nm²", "what_changes": "the precursor", "about": "These values are gathered from the members' own records, and the series may have further members that aren't given here. A pair of members is compared in the methods that have both. The methods disagree on it if two put it in opposite orders, each by more than any stated margin, and it's otherwise too close to tell if one is within that margin. Signs are counted likewise. A percentage is null where the mean size is within the margin. Agreement between methods doesn't show that they're right.", "quantities": [{"quantity": "the whole precursor's adsorption energy on the full layer, in eV", "methods_and_checks": ["Plane-wave PAW DFT on slabs in the DFT code. Learned potentials proposed the structures, r²SCAN+rVV10 converged them, and any other method is a single point on those. Energies have no zero-point terms. Each member has the fastest of its searched reactions, by transition-state theory at 250 °C and 10 Pa, so the sort can change along the series. A product can fall back until its by-product leaves, or until a further step uses it up, which is assumed to take a second. An H atom that splits off an arriving molecule on a metal is assumed not to return. The layer is one packing in a small periodic cell, on an ideal slab, and a missing molecule repeats in every cell. A real layer has a range of gaps, and boundaries and dirt, and can spread aside to make room. A co-reactant can also change it, as by hydrolysing a silane's remaining ligands. So these numbers don't say whether a real film grows. No barrier in a layer has been checked against a measurement. Forty cases on layers were searched again, from another seed and with twice the effort. In r²SCAN+rVV10, 76 bound states moved by 0.06 eV on average (5% of the binding), and three were lower by 0.2 to 0.9 eV. 126 reactions' tops moved by 0.15 eV (13% of their mean distance from the gas's level): 12 were lower by 0.2 to 1.3 eV, and 14 higher by 0.2 to 1.0. So the fastest rate at 250 °C moved over a hundredfold on 17 of 75 faces. Both searches share their potentials and their rules for sites, and can miss the same path. These are calculated steps on ideal slabs, and no forecast of whether or where a film grows, even where the methods agree. A rule that we built on such steps called 22 of 50 published cases of selective deposition rightly (44%), where always saying “no selectivity” gets 25."], "members": [{"member": "Mo(CO)₆ [hexacarbonylmolybdenum]", "r²SCAN+rVV10": -0.63, "rev-vdW-DF2": -0.49, "optB88-vdW": -0.8, "HSE06-D3(BJ)": -0.66, "ωB97M-V": -0.68}, {"member": "MoO₂Cl₂ [dichlorodioxomolybdenum]", "r²SCAN+rVV10": -1.0, "rev-vdW-DF2": -0.78, "optB88-vdW": -1.04, "HSE06-D3(BJ)": -1.06, "ωB97M-V": -1.07}]}, {"quantity": "the energy of the fastest reaction's top on the full layer, from the reactants, in eV", "methods_and_checks": ["Plane-wave PAW DFT on slabs in the DFT code. Learned potentials proposed the structures, r²SCAN+rVV10 converged them, and any other method is a single point on those. Energies have no zero-point terms. Each member has the fastest of its searched reactions, by transition-state theory at 250 °C and 10 Pa, so the sort can change along the series. A product can fall back until its by-product leaves, or until a further step uses it up, which is assumed to take a second. An H atom that splits off an arriving molecule on a metal is assumed not to return. The layer is one packing in a small periodic cell, on an ideal slab, and a missing molecule repeats in every cell. A real layer has a range of gaps, and boundaries and dirt, and can spread aside to make room. A co-reactant can also change it, as by hydrolysing a silane's remaining ligands. So these numbers don't say whether a real film grows. No barrier in a layer has been checked against a measurement. Forty cases on layers were searched again, from another seed and with twice the effort. In r²SCAN+rVV10, 76 bound states moved by 0.06 eV on average (5% of the binding), and three were lower by 0.2 to 0.9 eV. 126 reactions' tops moved by 0.15 eV (13% of their mean distance from the gas's level): 12 were lower by 0.2 to 1.3 eV, and 14 higher by 0.2 to 1.0. So the fastest rate at 250 °C moved over a hundredfold on 17 of 75 faces. Both searches share their potentials and their rules for sites, and can miss the same path. These are calculated steps on ideal slabs, and no forecast of whether or where a film grows, even where the methods agree. A rule that we built on such steps called 22 of 50 published cases of selective deposition rightly (44%), where always saying “no selectivity” gets 25."], "members": [{"member": "Mo(CO)₆ [hexacarbonylmolybdenum]", "note": "Mo(CO)₆ → Mo(CO)₅* + CO. It rises to its products. Somewhere on its path other bonds changed too, or an inhibitor was pushed up."}, {"member": "MoO₂Cl₂ [dichlorodioxomolybdenum]", "note": "O–H* + MoO₂Cl₂ → O–MoO₂Cl* + HCl. Somewhere on its path other bonds changed too, or an inhibitor was pushed up.", "r²SCAN+rVV10": -0.54, "rev-vdW-DF2": -0.28, "optB88-vdW": -0.54, "HSE06-D3(BJ)": -0.53, "ωB97M-V": -0.52}]}, {"quantity": "the whole precursor's adsorption energy on the layer with one molecule missing, in eV", "methods_and_checks": ["Plane-wave PAW DFT on slabs in the DFT code. Learned potentials proposed the structures, r²SCAN+rVV10 converged them, and any other method is a single point on those. Energies have no zero-point terms. Each member has the fastest of its searched reactions, by transition-state theory at 250 °C and 10 Pa, so the sort can change along the series. A product can fall back until its by-product leaves, or until a further step uses it up, which is assumed to take a second. An H atom that splits off an arriving molecule on a metal is assumed not to return. The layer is one packing in a small periodic cell, on an ideal slab, and a missing molecule repeats in every cell. A real layer has a range of gaps, and boundaries and dirt, and can spread aside to make room. A co-reactant can also change it, as by hydrolysing a silane's remaining ligands. So these numbers don't say whether a real film grows. No barrier in a layer has been checked against a measurement. Forty cases on layers were searched again, from another seed and with twice the effort. In r²SCAN+rVV10, 76 bound states moved by 0.06 eV on average (5% of the binding), and three were lower by 0.2 to 0.9 eV. 126 reactions' tops moved by 0.15 eV (13% of their mean distance from the gas's level): 12 were lower by 0.2 to 1.3 eV, and 14 higher by 0.2 to 1.0. So the fastest rate at 250 °C moved over a hundredfold on 17 of 75 faces. Both searches share their potentials and their rules for sites, and can miss the same path. These are calculated steps on ideal slabs, and no forecast of whether or where a film grows, even where the methods agree. A rule that we built on such steps called 22 of 50 published cases of selective deposition rightly (44%), where always saying “no selectivity” gets 25."], "members": [{"member": "Mo(CO)₆ [hexacarbonylmolybdenum]", "r²SCAN+rVV10": -0.59, "rev-vdW-DF2": -0.46, "optB88-vdW": -0.75, "HSE06-D3(BJ)": -0.61, "ωB97M-V": -0.65}, {"member": "MoO₂Cl₂ [dichlorodioxomolybdenum]", "r²SCAN+rVV10": -1.18, "rev-vdW-DF2": -0.84, "optB88-vdW": -1.07, "HSE06-D3(BJ)": -1.22, "ωB97M-V": -1.23}]}, {"quantity": "the energy of the fastest reaction's top on the layer with one molecule missing, from the reactants, in eV", "methods_and_checks": ["Plane-wave PAW DFT on slabs in the DFT code. Learned potentials proposed the structures, r²SCAN+rVV10 converged them, and any other method is a single point on those. Energies have no zero-point terms. Each member has the fastest of its searched reactions, by transition-state theory at 250 °C and 10 Pa, so the sort can change along the series. A product can fall back until its by-product leaves, or until a further step uses it up, which is assumed to take a second. An H atom that splits off an arriving molecule on a metal is assumed not to return. The layer is one packing in a small periodic cell, on an ideal slab, and a missing molecule repeats in every cell. A real layer has a range of gaps, and boundaries and dirt, and can spread aside to make room. A co-reactant can also change it, as by hydrolysing a silane's remaining ligands. So these numbers don't say whether a real film grows. No barrier in a layer has been checked against a measurement. Forty cases on layers were searched again, from another seed and with twice the effort. In r²SCAN+rVV10, 76 bound states moved by 0.06 eV on average (5% of the binding), and three were lower by 0.2 to 0.9 eV. 126 reactions' tops moved by 0.15 eV (13% of their mean distance from the gas's level): 12 were lower by 0.2 to 1.3 eV, and 14 higher by 0.2 to 1.0. So the fastest rate at 250 °C moved over a hundredfold on 17 of 75 faces. Both searches share their potentials and their rules for sites, and can miss the same path. These are calculated steps on ideal slabs, and no forecast of whether or where a film grows, even where the methods agree. A rule that we built on such steps called 22 of 50 published cases of selective deposition rightly (44%), where always saying “no selectivity” gets 25."], "members": [{"member": "Mo(CO)₆ [hexacarbonylmolybdenum]", "note": "Mo(CO)₆ → Mo(CO)₅* + CO.", "r²SCAN+rVV10": 0.75, "rev-vdW-DF2": 0.94, "optB88-vdW": 0.58, "HSE06-D3(BJ)": 0.75, "ωB97M-V": 0.66}, {"member": "MoO₂Cl₂ [dichlorodioxomolybdenum]", "note": "O–H* + MoO₂Cl₂ → O–MoO₂Cl* + HCl, at another place. Somewhere on its path other bonds changed too, or an inhibitor was pushed up.", "r²SCAN+rVV10": -0.43, "rev-vdW-DF2": -0.21, "optB88-vdW": -0.43, "HSE06-D3(BJ)": -0.43, "ωB97M-V": -0.4}]}]}